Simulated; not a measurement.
{"property": "nucleation of a metal on a surface: a small cluster, flat against heaped", "metal": "Ti", "atoms": 5, "substrate": "bare RuAl(110)", "series": ["Ti clusters on bare RuAl(110), by the number of atoms", "Clusters of 5 atoms on bare RuAl(110), by the metal", "Clusters of 5 Ti atoms, by the substrate"], "slab": "The slab was cut from the bulk crystal, with 4 atomic layers. The lowest 2 are held at the bulk's places. Its cell has 64 atoms. In r²SCAN+rVV10 this slab is slightly lower with weak magnetic moments, which may be an artefact of the functional.", "method": "Plane-wave PAW DFT, with a dipole correction, a 3×3 k-mesh and 0.15 eV of Gaussian smearing, from which the energies are extrapolated to none. PBEsol (cutoff 420 eV) chose the structures. r²SCAN+rVV10 (450 eV) and RPBE (420 eV) relaxed those again wherever they give a value, with no wider search. All are on r²SCAN+rVV10's lattice. In the DFT code each final energy had a search for lower electronic states with collinear spins, which doesn't try every magnetic order. There is no spin–orbit, zero-point or thermal term, and no vibrations were calculated. The free atom is in each method's lowest state, which needn't be the real atom's.", "search": "The learned potentials PET-MAD-S v1.6.0 and PET-OMat-S v1.0.0 (with D3) and a third one relaxed 470 random, grown and altered starts, and any that split or came within 4.3 Å of its periodic image was dropped. PBEsol at 420 eV on a 2×2 k-mesh shifted off Γ began to relax 21 of their low structures, and went on with 8, of which 5 had the full settings. A potential also chose some of the relaxations' steps, but every structure here ends on DFT's own forces (at most 0.06 eV/Å, or 0.08 in the other relaxed methods).", "definitions": "A cluster is heaped if an atom sits on top of others, or stands over 1.2 Å above one and clearly further from the slab, so an upright one counts. Any other is called flat, and can be tilted, puckered or even three-dimensional. Either may be a saddle. One under which a bond of the slab has parted counts apart, as reacted. Reactions, alloying and defects weren't searched for. But for their difference, the energies are of the lower of flat and heaped, and a positive binding is a gain.", "known_errors": "This method missed our own marks against measurements. In r²SCAN+rVV10, dimers' binding on metals had a median error of 47% (0.09 eV; always guessing the measured median gives 34%), too strong in 6 of 14, with the right sign in 10 of 11 changes over 0.1 eV. Lone atoms' binding, nearly all on metals, had a median error of 26% (0.53 eV; always guessing the measured median gives 15%), too strong in 21 of 26, with the right sign in 48 of 62 changes over 0.1 eV. Whether the flat cluster of six is the lower gave the observed wetting in 50 of 59 pairs, and wrongly said 'wets' in 9 and 'does not wet' in 0, while guessing that metals alone are wetted gets 50. No nitride, silica or passivated face was among these. A search of twice the effort from another seed, on 25 random pairs of this sort, ended over 0.1 eV lower for 8 of 129 structures and as much higher for 1 (by at most 1.2 eV, or 11% of that one's binding against free atoms). It found 6 forms that the first hadn't, and missed 3. With a denser mesh (and a metal one layer thicker) or a wider sheet, the binding per atom of 12 clusters of four against free atoms moved by at most 0.09 eV (2%). Heaped less flat moved by at most 0.11 eV (10% of its mean size), but for one case whose new search missed the lowest heap, by 2.0 eV.", "doubts": ["Some of these results are doubtful; see the notes after them."], "energies_eV": {"heaped less flat, for the whole cluster (positive if flat is lower)": {"PBEsol": 2.96, "r²SCAN+rVV10": 3.04, "RPBE": 2.35}, "binding per atom, against lone adatoms": {"PBEsol": -0.32, "r²SCAN+rVV10": -0.22, "RPBE": -0.25}, "binding of the last atom, against a lone adatom": {"PBEsol": -0.21, "r²SCAN+rVV10": -0.06, "RPBE": -0.09}, "energy per atom over the bulk metal": {"PBEsol": -0.44, "r²SCAN+rVV10": -0.51, "RPBE": -0.31}, "binding per atom, against free atoms": {"PBEsol": 6.26, "r²SCAN+rVV10": 5.38, "RPBE": 5.12}, "binding against two clusters, of 3 and 2 atoms": {"PBEsol": -0.65, "r²SCAN+rVV10": -0.31, "RPBE": -0.34}}, "agreement_on_the_sign": {"heaped less flat, for the whole cluster (positive if flat is lower)": "all 3 methods agree", "binding per atom, against lone adatoms": "all 3 methods agree"}, "structures_in_PBEsol": {"surface_cell_ang": [[11.91, 0.0], [-5.95, 8.42]], "flat": {"shape": "planar", "raised_atoms": 0, "distances_between_neighbours_ang": [2.66, 2.66, 2.66, 2.66], "each_atom's_nearest_in_the_slab_ang": ["Ru 2.18, Ru 2.50", "Ru 2.18, Ru 2.50", "Al 2.71, Al 2.71, Ru 2.82, Ru 2.82", "Ru 2.18, Ru 2.50", "Ru 2.18, Ru 2.50"], "heights_over_the_clean_slab's_highest_atom_but_H_ang": [1.83, 1.83, 2.12, 1.83, 1.83], "largest_move_of_a_slab_atom_but_H_ang": 0.26, "bader_charge_e": 3.16, "atoms'_Hirshfeld_moments_muB": [0.2, 0.2, 1.0, 0.2, 0.2], "moment_of_the_cell_muB": 2.1, "work_function_eV": 3.33, "binding_within_the_cluster_lifted_off_and_frozen_eV": 9.82, "binding_of_that_frozen_cluster_to_the_slab_eV": 21.47, "distance_to_its_periodic_image_ang": 5.2, "atoms_from_its_middle_ang": ["Ti 1.90 1.84 -0.06", "Ti 1.90 -1.84 -0.06", "Ti 0.00 0.00 0.23", "Ti -1.90 -1.84 -0.06", "Ti -1.90 1.84 -0.06"], "nearest_slab_atoms_ang": ["Ru -3.03 -2.13 -1.90", "Ru 3.04 2.12 -1.90", "Ru -3.03 2.12 -1.90", "Ru 3.04 -2.12 -1.90", "Ru 0.00 -2.09 -1.66", "Ru 0.00 2.09 -1.66", "Al 1.55 0.00 -1.99", "Al -1.55 0.00 -1.99", "Al 1.45 4.22 -1.84", "Al 1.45 -4.22 -1.84", "Al -1.44 -4.22 -1.84", "Al -1.45 4.22 -1.84"]}, "heaped": {"shape": "three-dimensional", "raised_atoms": 1, "distances_between_neighbours_ang": [2.46, 2.46, 2.74, 2.74, 2.78, 2.79, 2.89, 2.9], "each_atom's_nearest_in_the_slab_ang": ["Ru 2.51, Al 2.55, Al 2.72", "Ru 2.52, Al 2.55, Al 2.72", "Ru 2.28, Ru 2.44", "Ru 2.28, Ru 2.44", "Al 3.69"], "heights_over_the_clean_slab's_highest_atom_but_H_ang": [1.96, 1.96, 1.95, 1.95, 3.61], "largest_move_of_a_slab_atom_but_H_ang": 0.26, "bader_charge_e": 2.58, "atoms'_Hirshfeld_moments_muB": [0.2, 0.2, 0.0, 0.0, 1.1], "moment_of_the_cell_muB": 1.6, "work_function_eV": 3.3, "binding_within_the_cluster_lifted_off_and_frozen_eV": 13.28, "binding_of_that_frozen_cluster_to_the_slab_eV": 15.05, "distance_to_its_periodic_image_ang": 6.9, "atoms_from_its_middle_ang": ["Ti 1.80 -0.24 -0.33", "Ti -1.80 0.24 -0.33", "Ti -0.20 -2.17 -0.33", "Ti 0.20 2.17 -0.34", "Ti 0.00 0.00 1.33"], "nearest_slab_atoms_ang": ["Ru -1.55 -2.04 -2.17", "Ru 1.55 2.05 -2.18", "Ru -1.50 2.03 -2.08", "Ru 1.50 -2.02 -2.07", "Al -3.13 -0.02 -2.49", "Al 3.13 0.04 -2.49", "Al 0.00 0.00 -2.36", "Al 0.01 -4.23 -2.32", "Al -0.01 4.24 -2.32"]}}, "lone_adatom": {"binding_against_the_free_atom_eV": {"PBEsol": 6.57, "r²SCAN+rVV10": 5.6, "RPBE": 5.37}, "in_PBEsol": {"each_atom's_nearest_in_the_slab_ang": ["Ru 2.24, Ru 2.25"], "heights_over_the_clean_slab's_highest_atom_but_H_ang": [1.69], "largest_move_of_a_slab_atom_but_H_ang": 0.08, "bader_charge_e": 0.81, "atoms'_Hirshfeld_moments_muB": [0.0], "moment_of_the_cell_muB": 0.0, "work_function_eV": 4.04}}, "free_atom's_unpaired_electrons": {"PBEsol": 4.0, "r²SCAN+rVV10": 4.0, "RPBE": 3.7}, "bulk_metal_cohesive_energy_eV": {"PBEsol": 5.82, "r²SCAN+rVV10": 4.87, "RPBE": 4.81}, "clean_slab_in_PBEsol": {"work_function_eV": 4.78}, "other_runs": "Those of the lone adatom, the clean slab and the other references are in this pair's record of two atoms, and each smaller cluster's in its own.", "notes_on_the_results": {"doubts": ["The program questioned the state or energy of the lone adatom in r²SCAN+rVV10 (unconfirmed_state) and the clean slab in r²SCAN+rVV10 (lower_energy_magnetic_state).", "The clean slab is magnetic in r²SCAN+rVV10, which may be an artefact, and the energies there include whatever of that magnetism the metal quenches."]}, "run_times": ["relaxations with a learned potential, and not DFT, 5 runs (69 atoms): 1 to 23 s each on one shared H100.", "search for a cluster's structures on the learned potential PET-MAD-S v1.6.0 (69 atoms): 258 s on 8 vCPUs (Intel Xeon).", "search for a cluster's structures on the learned potential PET-OMat-S v1.0.0 (69 atoms): 220 s on 8 vCPUs (Intel Xeon).", "PBEsol points of a first look at a cluster, in the DFT code, 11 runs (69 atoms): 11 to 18 s each on one H100.", "PBEsol points of a first look at a cluster (first steps chosen on PET-MAD-S v1.6.0, corrected to them), in the DFT code, 6 runs (69 atoms): 19 to 20 s each on one H100.", "PBEsol points of a first look at a cluster (first steps chosen on PET-OMat-S v1.0.0, corrected to them), in the DFT code, 4 runs (69 atoms): 17 to 30 s each on one H100.", "PBEsol points that relax a cluster, in the DFT code, 2 runs (69 atoms): 12 to 15 s each on one H100.", "PBEsol points that relax a cluster (first steps chosen on PET-MAD-S v1.6.0, corrected to them), in the DFT code (69 atoms): 32 s on one H100.", "PBEsol points that relax a cluster, with the search for lower states (first steps chosen on PET-MAD-S v1.6.0, corrected to them), in the DFT code, 2 runs (69 atoms): 32 to 79 s each on one H100.", "PBEsol points that relax a cluster, with the search for lower states (first steps chosen on PET-OMat-S v1.0.0, corrected to them), in the DFT code (69 atoms): 27 s on one H100.", "PBEsol points that relax a cluster, with the search for lower states, in the DFT code, 2 runs (69 atoms): 28 to 102 s each on one H100.", "r²SCAN+rVV10 points that relax a cluster, with the search for lower states (first steps chosen on PET-OMat-S v1.0.0, corrected to them), in the DFT code (69 atoms): 54 s on one H100.", "RPBE points that relax a cluster, with the search for lower states (first steps chosen on PET-OMat-S v1.0.0, corrected to them), in the DFT code (69 atoms): 34 s on one H100.", "PBEsol single points of a cluster lifted off its slab, with the search for lower states, in the DFT code, 2 runs (5 atoms): 14 to 16 s each on one H100.", "r²SCAN+rVV10 points that relax a cluster, with the search for lower states, in the DFT code (69 atoms): 45 s on one H100.", "RPBE points that relax a cluster, with the search for lower states, in the DFT code (69 atoms): 27 s on one H100."]}